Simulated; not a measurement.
{"reaction": "Ir(MeCp)(chd) + OH → Ir(cyclo[C(CH2)CHCHCHCH])(chd) + H2O", "what": "Abstraction in the gas: OH takes H from C.", "abbreviations": {"MeCp": "methylcyclopentadienyl, C6H7", "chd": "1,3-cyclohexadiene, C6H8"}, "about": "One reaction of two uncharged molecules in the gas. The first is a precursor for atomic layer or chemical vapour deposition, a fragment of one or the product of its earlier exchanges, and the other a co-reactant, etchant, by-product or radical that it may meet. Such reactions run where doses overlap, and are only analogues of those on a surface. The reaction was listed by rule, so the same pair may react faster in another way, and its molecules may never have been made. Each is taken as a monomer, though some, such as BH3 and many of Al's, dimerise. Formulas show which atoms are joined, and no multiple bonds.", "method": {"program": "PySCF 2.15.1, in Gaussian basis sets with density fitting. Elements beyond Kr have scalar-relativistic core potentials, and lighter ones no relativity.", "search": "The learned potential OrbMol-v2 searched each molecule's shapes, conformers and spins. It sought the path from random guesses with the bonds half made, and by drawing the free molecules together, and followed each saddle down on both sides. Isomers of one complex are taken to interconvert freely.", "structures": "The lowest few forms of each molecule and the lowest path's saddles were relaxed in ωB97X-D3(BJ), in def2-TZVP with def2-SVP on C and H. So were that path's intermediates, and the reactants' complex and the deepest one where the potential binds them by over 34 kJ/mol, in one whole spin. That functional also gave the harmonic vibrations (by finite differences), the dipoles, the Mayer bond orders and the Hirshfeld charges, whose free atoms are spherical, spin-restricted Hartree–Fock ones.", "energies": "Single points on those structures in def2-TZVPD, with no counterpoise correction. ωB97M-V is the main method, and each molecule has the spin that is lowest in it. Open shells are unrestricted, and so is a singlet saddle, pair's complex or molecule with a partly filled d shell, where ωB97X-D3(BJ) finds that lower. Those states were tested for stability only in that functional, from which the others start. The d⁰ molecules of Cr, Ru and Os were tested too, unless a doubt says otherwise, but are taken as open shells only where all four functionals prefer that by 8 kJ/mol or more, since exact exchange favours it. Other singlet molecules are restricted and untested. r²SCAN has no exact exchange, and usually puts barriers too low. Spin–orbit coupling is left out, but for the levels of free O, OH and halogen atoms, which are from separate first-order PBE0 runs in our DFT code.", "thermal_terms": "Ideal gases at 1 bar, of rigid rotors with unscaled harmonic vibrations, each in one conformer. The entropy of modes under about 100 cm⁻¹ is damped by Grimme's formula. All the methods share these terms.", "rates": "Transition-state theory from the free reactants over each saddle, with Eckart's tunnelling. That is in series with their meeting, as hard spheres 5 Å across, and with the products' parting, by detailed balance with such a meeting (or for a single product, with its falling apart at kT/h). They're forward rates, in the limit of high pressure, with any complex in a steady state. An error of 10 kJ/mol changes one eightfold at 300 °C. The shared entropies' error can be tenfold too, and isn't in the spread."}, "known_errors": ["Against measurements on small molecules, ωB97M-V missed three of our five marks. Its reaction enthalpies are off by 7 kJ/mol on average (8%) in 27 cases with no transition metal, which passed, and by 20 (24%) in 14 with one, which missed. Its 16 rates of abstraction are off threefold on average, which passed. Its 12 other rates are off twentyfold, and their changes between like cases by 106%, which missed. The worst are its only two of transition metals: Ti(NMe2)4 with NH3 is ten million times too slow, for no known reason, and Fe(CO)4 with H2, which changes spin, 20,000 times too fast. Its 20 activation energies are off by 7 kJ/mol (42%), which missed. In that order CCSD(T), which lacks that Ti case, is off by 6%, 16%, elevenfold, eightfold and 21%. Four more cases have no calculated rate. Nearly all the rates are of silanes and germanes, and none is of Mo, W, Ru, Rh or Ir, nor of an exchange between centres, a silylation, an addition to an oxo or a transfer of O.", "In 47 random cases with a rate, most of them small, a separate search from other random starts gave one over ten times higher in 1 (2%), by 300,000 times, and over ten times lower in 2.", "DFT refines only the potential's lowest saddle for a stage, unless that fails. "], "molecules": {"Ir(MeCp)(chd)": {"spin": "singlet", "reacting_bonds": ["C–H 1.10 Å, order 0.96"], "charges_e": ["Ir +0.15", "C -0.11"], "dipole_D": 1.13, "symmetry_number": 1}, "OH": {"spin": "doublet", "dipole_D": 1.75, "symmetry_number": 1}, "Ir(cyclo[C(CH2)CHCHCHCH])(chd)": {"spin": "doublet", "charges_e": ["Ir +0.16"], "dipole_D": 0.52, "symmetry_number": 1}, "H2O": {"spin": "singlet", "reacting_bonds": ["O–H 0.96 Å, order 1.00"], "dipole_D": 2.05, "symmetry_number": 2}}, "reaction_enthalpy_at_298_K_kJ_mol": {"ωB97M-V": -100.4, "PW6B95-D3(BJ)": -108.1, "PBE0-D3(BJ)": -106.4, "r²SCAN-D4": -116.2, "range": "15.8 kJ/mol, 15% of their mean size", "signs": "agree"}, "of_which_zero_point_kJ_mol": -2.6, "reaction_entropy_at_298_K_J_mol_K": 6.4, "ωB97M-V_reaction_free_energy_at_1_bar_kJ_mol": {"100 °C": -102.9, "200 °C": -103.6, "300 °C": -104.5, "400 °C": -105.4}, "paths": [{"whole_spin": "doublet", "tries": 200, "path": "The lowest that one search found. A lower one may exist.", "another_search": "Those tries were in two searches, and the other's path is 0.1 powers of ten slower at 300 °C in ωB97M-V.", "stages": [{"saddle_between": "the reactants' complex and the products' complex, by descents in DFT", "imaginary_mode_cm-1": "305i", "enthalpy_over_the_free_reactants_at_298_K_kJ_mol": {"ωB97M-V": 1.5, "PW6B95-D3(BJ)": -16.4, "PBE0-D3(BJ)": -19.4, "r²SCAN-D4": -38.1, "range": "39.6 kJ/mol, 210% of their mean size", "signs": "too near zero to tell"}, "of_which_zero_point_kJ_mol": -3.0, "entropy_at_298_K_J_mol_K": -128.0, "parting": ["C–H 1.16 Å, order 0.78"], "forming": ["O–H 1.48 Å, order 0.26"], "charge_on_the_first_reactants_atoms_e": 0.08, "spin_on_them": 0.28, "structure_Å": "Ir 0.00 0.00 0.00; C 0.90 2.43 2.15; H 0.93 2.66 3.29; H 1.93 2.53 1.79; H 0.25 3.19 1.70; C 0.37 1.05 1.97; C 1.13 -0.16 1.95; H 2.22 -0.23 2.04; C 0.23 -1.26 1.79; H 0.51 -2.31 1.74; C -1.11 -0.74 1.74; H -2.03 -1.32 1.68; C -1.01 0.69 1.82; H -1.85 1.39 1.81; C 1.14 -0.11 -1.77; H 2.23 -0.12 -1.76; C 0.39 1.11 -1.75; H 0.88 2.09 -1.72; C -1.04 0.90 -1.62; H -1.62 1.79 -1.40; C -1.74 -0.12 -2.51; H -2.75 -0.29 -2.12; H -1.86 0.30 -3.53; C -0.93 -1.43 -2.54; H -0.63 -1.69 -3.57; H -1.54 -2.26 -2.16; C 0.30 -1.29 -1.66; H 0.84 -2.22 -1.47; O 1.03 3.12 4.69; H 1.35 4.03 4.49"}], "lowest_complexes_found": [{"what": "the reactants' complex", "enthalpy_over_the_free_reactants_at_298_K_kJ_mol": {"signs": "agree"}, "entropy_at_298_K_J_mol_K": -135.5, "parting": ["C–H 1.10 Å, order 0.94"], "forming": ["O–H 2.33 Å, order 0.03"], "other_bonds_between_the_two": ["Ir–O 2.06 Å, order 0.76"], "charge_on_the_first_reactants_atoms_e": 0.27, "spin_on_them": 0.9}]}], "rates": {"°C": [100, 200, 300, 400], "log10_rate_constant_cm3_per_molecule_and_s": {"ωB97M-V": [-13.4, -13.3, -13.2, -13.1], "PW6B95-D3(BJ)": [-10.9, -11.3, -11.6, -11.8], "PBE0-D3(BJ)": [-10.5, -11.0, -11.3, -11.5], "r²SCAN-D4": [-9.3, -9.4, -9.8, -10.1], "range": [4.1, 3.9, 3.4, 3.0]}, "ωB97M-V_log10_chance_per_collision": [-4.1, -4.1, -4.0, -4.0], "ωB97M-V_limited_at_300_°C_by": "a saddle", "ωB97M-V_tunnelling_factor_at_the_highest_saddle": [1.1, 1.0, 1.0, 1.0]}, "run_times": ["search over shapes, conformers and spins, with the learned potential OrbMol-v2, 2 runs (27 to 28 atoms): 157 to 219 s each on 16 vCPUs (AMD EPYC).", "ωB97X-D3(BJ) relaxations and vibrations, and single points in four functionals, in PySCF, 2 runs (27 to 28 atoms): 4,936 to 6,047 s each on 8 vCPUs (Intel Xeon).", "search over shapes, conformers and spins, with the learned potential OrbMol-v2, 2 runs (2 to 3 atoms): 9 to 13 s each on 4 vCPUs (Intel Xeon).", "ωB97X-D3(BJ) relaxations and vibrations, and single points in four functionals, in PySCF, 2 runs (2 to 3 atoms): 7 to 18 s each on 4 vCPUs (AMD EPYC).", "search for a reaction's path, with the learned potential OrbMol-v2, 2 runs (30 atoms): 776 to 1,365 s each on 16 vCPUs (AMD EPYC, Intel Xeon).", "ωB97X-D3(BJ) saddle search and vibrations, and single points in four functionals, in PySCF (30 atoms): 13,245 s on 16 vCPUs (AMD EPYC).", "ωB97X-D3(BJ) relaxation of a complex, its vibrations, and single points in four functionals, in PySCF, 2 runs (30 atoms): 6,494 to 7,015 s each on 16 vCPUs (AMD EPYC, Intel Xeon).", "ωB97X-D3(BJ) single points along a path, and a saddle search from its top, in PySCF (30 atoms): 25,327 s on 16 vCPUs (AMD EPYC)."]}